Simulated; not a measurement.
{"formula": "Y2CuSn3", "space_group": "Fmmm", "property": "orbital make-up of the electronic states", "method": {"name": "r²SCAN, with Löwdin's projections of the states", "program": "our DFT code", "known_error": "In our tests on 61 crystals, our DFT code and VASP agreed within 0.05 eV on a centre and 1 point on a share nine times in ten, but another choice of orbitals often changes a share by 10 to 60% of itself, and typically moves a centre by 0.1 eV, or by 0.3 for an early metal's d and 0.7 for a metal's p."}, "notes": ["Our DFT code projects the states on free atoms' orbitals, made orthogonal by Löwdin's method, and our own script averages over energy, so counts and shares are approximate.", "A shell's centre is the mean energy of the middle 80% of its filled states, over all its element's atoms, and its marks are the means around their 10% and 90% points. Its count includes its share of the bonds, so a formally empty shell has one too.", "Energies are from the Fermi level, and states are counted down to −12 eV, or −17 for Y 4d, Sn 5s and Sn 5p. A shell may have gaps between its marks, so its centre is a mean and needn't be a level. Weight in a distant band can pull a mark far out, and the centre too.", "Densities of states are of both spins, and are converged to about 5%, except beside narrow peaks and in dips. Those at the Fermi level are averaged over about 0.1 eV, so beside a steep edge they take in its tail.", "The rest of the states lies in shells that aren't named, such as most elements' outer s, or in no orbital, as between the atoms. Most metals' empty p shells aren't projected on, so their neighbours' counts and shares take in part of that weight.", "The d shell of Y is wide enough to take in part of the neighbours' states, so its weight in the filled states and at the Fermi level can be too high.", "These states are calculated without spin–orbit coupling, which would split Sn 5p."], "values": {"filled_shells": {"Y 4d": {"electrons_per_atom": 2.2, "centre_eV": -2.2, "lower_mark_eV": -7.0, "upper_mark_eV": -0.3}, "Cu 3d": {"electrons_per_atom": 9.7, "centre_eV": -3.59, "lower_mark_eV": -4.3, "upper_mark_eV": -2.7}, "Sn 5s": {"electrons_per_atom": 1.3, "centre_eV": -8.35, "lower_mark_eV": -10.3, "upper_mark_eV": -4.1}, "Sn 5p": {"electrons_per_atom": 3.0, "centre_eV": -3.23, "lower_mark_eV": -6.8, "upper_mark_eV": -1.0}}, "states_at_the_fermi_level_per_eV_per_atom": 0.32, "mean_states_per_eV_per_atom_in_ranges_from_the_fermi_level": {"−1.5 to 0 eV": 0.45, "−0.3 to 0 eV": 0.35, "0 to 0.3 eV": 0.35, "0 to 1.5 eV": 0.48}, "shares_at_the_fermi_level_percent": {"Y 4d": 64, "Sn 5p": 21, "Sn 5s": 3, "Cu 3d": 3, "the rest": 8}, "states_at_the_fermi_level_per_eV_per_atom_of_its_element": {"Y 4d": 0.62, "Cu 3d": 0.06, "Sn 5s": 0.022, "Sn 5p": 0.14}}, "structure": {"cell": {"a": 8.257, "b": 9.056, "c": 15.719}, "sites": [["Y", "8f", 0.25, 0.25, 0.25], ["Y", "8g", 0.2385, 0, 0], ["Cu", "8i", 0, 0, 0.329], ["Sn", "8i", 0, 0, 0.1725], ["Sn", "16m", 0, 0.2283, 0.4122]], "relaxed_in": "r²SCAN", "starting_structure": "a guess, made by putting other elements into a known structure and scaling its cell"}, "ground_state": {"method": "r²SCAN", "program": "our DFT code", "energy_above_hull_meV_per_atom": 155, "magnetic_order": "none"}, "notes_on_the_results": {"notes": ["Within 1.5 eV of the Fermi level the density of states, per eV and atom and averaged over about 0.1 eV, is highest (0.72) at +1.15 eV. Within 1.5 eV of the Fermi level it is lowest (0.24) at +0.55 eV."]}, "run_times": {"this_property": ["Our DFT code, r²SCAN single point with density of states (12 atoms, 6×6×6 k-mesh, 12×12×12 k-mesh for the density of states): 47 s on 16 vCPUs (AMD EPYC)."]}}